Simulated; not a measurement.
{"series": "Reactions of TiH(CH3)Cl2 in the gas: exchange at Ti–Cl", "what_changes": "the other molecule", "about": "These values are gathered from the members' own records, and the series may have further members that aren't given here. A pair of members is compared in the methods that have both. The methods disagree on it if two put it in opposite orders, each by more than any stated margin, and it's otherwise too close to tell if one is within that margin. Signs are counted likewise. A percentage is null where the mean size is within the margin. Agreement between methods doesn't show that they're right.", "quantities": [{"quantity": "the reaction's enthalpy at 298 K, in kJ/mol", "methods_and_checks": ["Single points in def2-TZVPD in PySCF, on ωB97X-D3(BJ) structures (or in a few cases ωB97X-V's) that the learned potential OrbMol-v2 proposed, with harmonic thermal terms. Each is one reaction of free molecules in the gas, which was listed by rule, and the pair may react faster in another way. Against measurements on small molecules, ωB97M-V missed three of our five marks. Its reaction enthalpies are off by 7 kJ/mol on average (8%) in 27 cases with no transition metal, which passed, and by 20 (24%) in 14 with one, which missed. Its 16 rates of abstraction are off threefold on average, which passed. Its 12 other rates are off twentyfold, and their changes between like cases by 106%, which missed. The worst are its only two of transition metals: Ti(NMe2)4 with NH3 is ten million times too slow, for no known reason, and Fe(CO)4 with H2, which changes spin, 20,000 times too fast. Its 20 activation energies are off by 7 kJ/mol (42%), which missed. In that order CCSD(T), which lacks that Ti case, is off by 6%, 16%, elevenfold, eightfold and 21%. Four more cases have no calculated rate. Nearly all the rates are of silanes and germanes, and none is of Mo, W, Ru, Rh or Ir, nor of an exchange between centres, a silylation, an addition to an oxo or a transfer of O."], "members": [{"member": "TiH(CH3)Cl2 + H2 → TiH2(CH3)Cl + HCl", "ωB97M-V": 188.2, "PW6B95-D3(BJ)": 197.9, "PBE0-D3(BJ)": 194.9, "r²SCAN-D4": 207.9}, {"member": "TiH(CH3)Cl2 + SiH4 → TiH2(CH3)Cl + SiH3Cl", "ωB97M-V": 113.7, "PW6B95-D3(BJ)": 121.9, "PBE0-D3(BJ)": 121.8, "r²SCAN-D4": 129.0}], "agreement": {"margin": 4.0, "all methods": {"on_each_member's_sign": {"agree": 2, "disagree": 0}, "on_each_pair's_order": {"agree": 1, "disagree": 0}}, "PW6B95-D3(BJ) against ωB97M-V": {"on_each_member's_sign": {"agree": 2, "disagree": 0}, "on_each_pair's_order": {"agree": 1, "disagree": 0}, "mean_difference": 8.95, "mean_absolute_difference_as_percent_of_the_mean_size": 5.9, "mean_absolute_difference_in_changes_between_members_as_percent_of_their_mean_size": 2.0}, "PBE0-D3(BJ) against ωB97M-V": {"on_each_member's_sign": {"agree": 2, "disagree": 0}, "on_each_pair's_order": {"agree": 1, "disagree": 0}, "mean_difference": 7.4, "mean_absolute_difference_as_percent_of_the_mean_size": 4.9, "mean_absolute_difference_in_changes_between_members_as_percent_of_their_mean_size": 1.9}, "r²SCAN-D4 against ωB97M-V": {"on_each_member's_sign": {"agree": 2, "disagree": 0}, "on_each_pair's_order": {"agree": 1, "disagree": 0}, "mean_difference": 17.5, "mean_absolute_difference_as_percent_of_the_mean_size": 11.6, "mean_absolute_difference_in_changes_between_members_as_percent_of_their_mean_size": 5.9}}}]}